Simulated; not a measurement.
{"property": "nucleation of a metal on a surface: a small cluster, flat against heaped", "metal": "Pd", "atoms": 6, "substrate": "monolayer MoSe₂", "series": ["Pd clusters on monolayer MoSe₂, by the number of atoms", "Clusters of 6 atoms on monolayer MoSe₂, by the metal", "Clusters of 6 Pd atoms, by the substrate"], "slab": "It's one free-standing layer. Its cell has 48 atoms.", "method": "Plane-wave PAW DFT, with a dipole correction, a 2×2 k-mesh and 0.03 eV of Gaussian smearing, from which the energies are extrapolated to none. r²SCAN+rVV10 (cutoff 450 eV) chose the structures. PBEsol (420 eV) and rev-vdW-DF2 (420 eV) relaxed those again wherever they give a value, with no wider search. Each of these has its own lattice constant. HSE06+D3(BJ) (420 eV) gives single points on r²SCAN+rVV10's structures. In the DFT code each final energy had a search for lower electronic states with collinear spins, which doesn't try every magnetic order. There is no spin–orbit, zero-point or thermal term, and no vibrations were calculated. The free atom is in each method's lowest state, which needn't be the real atom's.", "search": "The learned potentials PET-MAD-S v1.6.0 and PET-OMat-S v1.0.0 (with D3) and a third one relaxed 490 random, grown and altered starts, and any that split or came within 4.3 Å of its periodic image was dropped. r²SCAN+rVV10 at 450 eV on a 1×1 k-mesh shifted off Γ began to relax 21 of their low structures, and went on with 5, of which 3 had the full settings. A potential also chose some of the relaxations' steps, but every structure here ends on DFT's own forces (at most 0.06 eV/Å, or 0.08 in the other relaxed methods).", "definitions": "A cluster is heaped if an atom sits on top of others, or stands over 1.2 Å above one and clearly further from the slab, so an upright one counts. Any other is called flat, and can be tilted, puckered or even three-dimensional. Either may be a saddle. One under which a bond of the slab has parted counts apart, as reacted. Reactions, alloying and defects weren't searched for. But for their difference, the energies are of the lower of flat and heaped, and a positive binding is a gain.", "known_errors": "This method missed our own marks against measurements. In r²SCAN+rVV10, dimers' binding on metals had a median error of 47% (0.09 eV; always guessing the measured median gives 34%), too strong in 6 of 14, with the right sign in 10 of 11 changes over 0.1 eV. Lone atoms' binding, nearly all on metals, had a median error of 26% (0.53 eV; always guessing the measured median gives 15%), too strong in 21 of 26, with the right sign in 48 of 62 changes over 0.1 eV. Whether the flat cluster of six is the lower gave the observed wetting in 50 of 59 pairs, and wrongly said 'wets' in 9 and 'does not wet' in 0, while guessing that metals alone are wetted gets 50. No nitride, silica or passivated face was among these. A search of twice the effort from another seed, on 25 random pairs of this sort, ended over 0.1 eV lower for 8 of 129 structures and as much higher for 1 (by at most 1.2 eV, or 11% of that one's binding against free atoms). It found 6 forms that the first hadn't, and missed 3. With a denser mesh (and a metal one layer thicker) or a wider sheet, the binding per atom of 12 clusters of four against free atoms moved by at most 0.09 eV (2%). Heaped less flat moved by at most 0.11 eV (10% of its mean size), but for one case whose new search missed the lowest heap, by 2.0 eV.", "doubts": ["Bulk Pd is magnetic in r²SCAN+rVV10, which the real metal isn't."], "energies_eV": {"heaped less flat, for the whole cluster (positive if flat is lower)": {"r²SCAN+rVV10": -0.04, "PBEsol": 0.01, "rev-vdW-DF2": -0.04, "HSE06+D3(BJ)": 0.08}, "binding per atom, against lone adatoms": {"r²SCAN+rVV10": 0.35, "PBEsol": 0.31, "rev-vdW-DF2": 0.35, "HSE06+D3(BJ)": 0.23}, "binding of the last atom, against a lone adatom": {"r²SCAN+rVV10": 0.52, "PBEsol": 0.43, "rev-vdW-DF2": 0.5}, "energy per atom over the bulk metal": {"r²SCAN+rVV10": 1.61, "PBEsol": 1.54, "rev-vdW-DF2": 1.51}, "binding per atom, against free atoms": {"r²SCAN+rVV10": 2.83, "PBEsol": 2.9, "rev-vdW-DF2": 2.52, "HSE06+D3(BJ)": 2.44}, "binding against two clusters, of 4 and 2 atoms": {"r²SCAN+rVV10": 0.99, "PBEsol": 0.82, "rev-vdW-DF2": 0.93, "HSE06+D3(BJ)": 0.72}, "binding against two clusters, of 3 and 3 atoms": {"r²SCAN+rVV10": 1.07, "PBEsol": 0.92, "rev-vdW-DF2": 1.03}}, "agreement_on_the_sign": {"heaped less flat, for the whole cluster (positive if flat is lower)": "too close to tell, as a value is within 0.05 eV of zero", "binding per atom, against lone adatoms": "all 4 methods agree"}, "structures_in_r²SCAN+rVV10": {"surface_cell_ang": [[13.22, 0.0], [6.61, 11.44]], "flat": {"shape": "three-dimensional", "raised_atoms": 0, "distances_between_neighbours_ang": [2.75, 2.75, 2.75, 2.78, 2.78, 2.79, 2.84, 2.84, 2.84], "each_atom's_nearest_in_the_slab_ang": ["Se 2.39", "Se 2.39", "Se 2.39", "Se 2.38, Se 2.47, Se 2.53", "Se 2.38, Se 2.47, Se 2.53", "Se 2.38, Se 2.47, Se 2.54"], "heights_over_the_clean_slab's_highest_atom_but_H_ang": [2.21, 2.21, 2.22, 1.42, 1.42, 1.42], "largest_move_of_a_slab_atom_but_H_ang": 0.15, "bader_charge_e": -0.01, "atoms'_Hirshfeld_moments_muB": [0.0, 0.0, 0.0, 0.0, 0.0, 0.0], "moment_of_the_cell_muB": 0.0, "highest_filled_and_lowest_empty_level_on_the_mesh_from_the_vacuum_eV": [-4.54, -3.87], "binding_within_the_cluster_lifted_off_and_frozen_eV": 9.62, "binding_of_that_frozen_cluster_to_the_slab_eV": 7.34, "distance_to_its_periodic_image_ang": 8.5, "atoms_from_its_middle_ang": ["Pd -0.77 1.39 0.39", "Pd -0.82 -1.36 0.40", "Pd 1.59 -0.03 0.40", "Pd 1.56 2.70 -0.40", "Pd 1.55 -2.70 -0.40", "Pd -3.12 0.00 -0.40"], "nearest_slab_atoms_ang": ["Se -1.55 1.05 -1.84", "Se -0.14 -1.87 -1.84", "Se 1.68 0.81 -1.84", "Se -0.09 3.90 -1.79", "Se -3.33 -2.02 -1.79", "Se 3.41 -1.88 -1.79", "Se 3.36 3.85 -1.76", "Se 1.65 -4.83 -1.76", "Se -5.01 0.99 -1.76", "Mo 1.65 2.86 -3.43", "Mo 1.66 -2.86 -3.43", "Mo -3.31 -0.01 -3.43"]}, "heaped": {"shape": "three-dimensional", "raised_atoms": 1, "distances_between_neighbours_ang": [2.57, 2.64, 2.65, 2.7, 2.7, 2.71, 2.71, 2.97, 2.98, 3.31], "each_atom's_nearest_in_the_slab_ang": ["Se 2.40", "Se 2.41, Se 2.45, Se 2.45", "Se 3.72", "Se 2.40", "Se 2.42, Se 2.46, Se 2.46", "Se 2.42, Se 2.46, Se 2.47"], "heights_over_the_clean_slab's_highest_atom_but_H_ang": [2.26, 1.4, 3.18, 2.26, 1.45, 1.45], "largest_move_of_a_slab_atom_but_H_ang": 0.19, "bader_charge_e": -0.01, "atoms'_Hirshfeld_moments_muB": [0.0, 0.0, 0.0, 0.0, 0.0, 0.0], "moment_of_the_cell_muB": 0.0, "highest_filled_and_lowest_empty_level_on_the_mesh_from_the_vacuum_eV": [-4.5, -3.95], "binding_within_the_cluster_lifted_off_and_frozen_eV": 11.22, "binding_of_that_frozen_cluster_to_the_slab_eV": 5.77, "distance_to_its_periodic_image_ang": 8.2, "atoms_from_its_middle_ang": ["Pd 2.07 -1.71 0.26", "Pd 1.29 0.75 -0.60", "Pd -0.32 -0.18 1.18", "Pd -0.45 2.64 0.26", "Pd -0.47 -2.18 -0.55", "Pd -2.12 0.68 -0.55"], "nearest_slab_atoms_ang": ["Se 1.32 -1.27 -1.98", "Se -0.44 1.78 -1.98", "Se 3.02 1.74 -1.97", "Se -2.24 -1.30 -1.93", "Se -3.87 1.71 -1.94", "Se -0.46 -4.21 -1.94", "Mo 1.26 0.73 -3.59", "Mo -2.15 0.70 -3.58", "Mo -0.47 -2.21 -3.58", "Se 2.87 -4.08 -2.00", "Se -2.10 4.53 -2.00", "Se 4.53 -1.21 -2.01", "Se 1.21 4.53 -2.01"]}}, "states_in_HSE06+D3(BJ)": {"flat": {"moment_of_the_cell_muB": 0.0, "highest_filled_and_lowest_empty_level_on_the_mesh_from_the_vacuum_eV": [-4.9, -3.57]}, "heaped": {"moment_of_the_cell_muB": 0.0, "highest_filled_and_lowest_empty_level_on_the_mesh_from_the_vacuum_eV": [-4.77, -3.69]}, "clean slab": {"band_edges_from_the_vacuum_on_a_3x3_mesh_through_Gamma_eV": [-5.72, -3.81]}, "D3's_part_of_heaped_less_flat_which_can_jump_with_coordination_eV": 0.11}, "lone_adatom": {"binding_against_the_free_atom_eV": {"r²SCAN+rVV10": 2.48, "PBEsol": 2.59, "rev-vdW-DF2": 2.17, "HSE06+D3(BJ)": 2.21}, "in_r²SCAN+rVV10": {"each_atom's_nearest_in_the_slab_ang": ["Se 2.42, Se 2.42, Se 2.42"], "heights_over_the_clean_slab's_highest_atom_but_H_ang": [1.34], "largest_move_of_a_slab_atom_but_H_ang": 0.16, "bader_charge_e": 0.07, "atoms'_Hirshfeld_moments_muB": [0.0], "moment_of_the_cell_muB": 0.0, "highest_filled_and_lowest_empty_level_on_the_mesh_from_the_vacuum_eV": [-5.39, -3.68]}}, "free_atom's_unpaired_electrons": {"r²SCAN+rVV10": 0.0, "PBEsol": 0.0, "rev-vdW-DF2": 0.0, "HSE06+D3(BJ)": 0.0}, "bulk_metal_cohesive_energy_eV": {"r²SCAN+rVV10": 4.44, "PBEsol": 4.44, "rev-vdW-DF2": 4.02}, "clean_slab_in_r²SCAN+rVV10": {"band_edges_from_the_vacuum_on_a_3x3_mesh_through_Gamma_eV": [-5.58, -4.01]}, "other_runs": "Those of the lone adatom, the clean slab and the other references are in this pair's record of two atoms, and each smaller cluster's in its own.", "run_times": ["relaxations with a learned potential, and not DFT, 5 runs (54 atoms): 1 to 25 s each on one shared H100.", "search for a cluster's structures on the learned potential PET-MAD-S v1.6.0 (54 atoms): 172 s on 8 vCPUs (Intel Xeon).", "search for a cluster's structures on the learned potential PET-OMat-S v1.0.0 (54 atoms): 227 s on 8 vCPUs (AMD EPYC).", "r²SCAN+rVV10 points of a first look at a cluster, in the DFT code, 10 runs (54 atoms): 12 to 16 s each on one H100.", "r²SCAN+rVV10 points of a first look at a cluster (first steps chosen on PET-MAD-S v1.6.0, corrected to them), in the DFT code, 8 runs (54 atoms): 19 to 30 s each on one H100.", "r²SCAN+rVV10 points of a first look at a cluster (first steps chosen on PET-OMat-S v1.0.0, corrected to them), in the DFT code, 3 runs (54 atoms): 19 to 23 s each on one H100.", "r²SCAN+rVV10 points that relax a cluster (first steps chosen on PET-OMat-S v1.0.0, corrected to them), in the DFT code, 2 runs (54 atoms): 15 to 20 s each on one H100.", "r²SCAN+rVV10 points that relax a cluster, in the DFT code, 2 runs (54 atoms): 8 to 34 s each on one H100.", "r²SCAN+rVV10 points that relax a cluster (first steps chosen on PET-MAD-S v1.6.0, corrected to them), in the DFT code (54 atoms): 16 s on one H100.", "r²SCAN+rVV10 points that relax a cluster, with the search for lower states (first steps chosen on PET-OMat-S v1.0.0, corrected to them), in the DFT code, 2 runs (54 atoms): 32 to 33 s each on one H100.", "r²SCAN+rVV10 points that relax a cluster, with the search for lower states, in the DFT code (54 atoms): 26 s on one H100.", "PBEsol points that relax a cluster, with the search for lower states (first steps chosen on PET-OMat-S v1.0.0, corrected to them), in the DFT code, 2 runs (54 atoms): 21 to 23 s each on one H100.", "rev-vdW-DF2 points that relax a cluster, with the search for lower states (first steps chosen on PET-OMat-S v1.0.0, corrected to them), in the DFT code, 2 runs (54 atoms): 25 to 28 s each on one H100.", "HSE06+D3(BJ) single point of a cluster on its slab, with the search for lower states, in the DFT code, 2 runs (54 atoms): 50 to 52 s each on one H100.", "r²SCAN+rVV10 single points of a cluster lifted off its slab, with the search for lower states, in the DFT code, 2 runs (6 atoms): 14 to 17 s each on one H100."]}